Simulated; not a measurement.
{"formula": "Ni5CuIn2", "space_group": "Pbam", "property": "Bader charges", "method": {"name": "r²SCAN, with Bader's analysis of the density", "program": "our DFT code", "known_error": "In our tests on over 100 crystals, our DFT code's and VASP's mean charges of an element differed by 0.01 e in the median, and by about 0.3 e at most, in perchlorates, where our DFT code's match a calculation with all the electrons."}, "notes": ["A Bader charge is not an oxidation state: in a salt it's usually smaller, and in an alloy it also counts how the atoms share the space.", "Our own script averages the atoms' charges, and gives any maximum of the density on a bond between two like atoms of a non-metal or metalloid to those atoms.", "Electrons between the atoms, as in an electride, count as an atom's unless the density has a maximum there."], "caution": "The crystal's structure or ground state is in some doubt; see the notes after the results.", "values": {"mean_charges_e": {"Ni": -0.19, "Cu": -0.08, "In": 0.53}, "mean_basin_volumes_Å3": {"Ni": 12.3, "Cu": 12.1, "In": 14.3}}, "structure": {"cell": {"a": 5.22, "b": 10.437, "c": 3.749}, "sites": [["Ni", "2a", 0, 0, 0], ["Ni", "4g", 0.0137, 0.2491, 0], ["Ni", "4h", 0.2406, 0.6237, 0.5], ["Cu", "2c", 0, 0.5, 0], ["In", "4h", 0.2382, 0.8725, 0.5]], "relaxed_in": "r²SCAN", "starting_structure": "a guess, made by putting other elements into a known structure and scaling its cell"}, "ground_state": {"method": "r²SCAN", "program": "our DFT code", "energy_above_hull_meV_per_atom": 72, "magnetic_order": "ferromagnetic", "kind_of_order_is_decided_in_this_method": false}, "notes_on_the_results": {"notes": ["The remaining notes are on the crystal's structure and ground state.", "The magnetic order is undecided, since the lowest states are too close to rank with confidence. DFT often gives a metal weak moments that the real one lacks, so this one's may not be real."]}, "run_times": {"this_property": ["Our DFT code, r²SCAN single point with Bader charges (16 atoms, 420 k-points, spin-polarised): 2.3 min on 16 vCPUs (Intel Xeon)."]}}